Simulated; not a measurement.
{"formula": "MgCd3O4", "space_group": "Cmmm", "property": "effective masses", "method": {"name": "r²SCAN without spin–orbit coupling or phonons, as the bare bands' conductivity masses, averaged over each edge's carriers at 300 K", "program": "The DFT code and BoltzTraP2 26.3.1"}, "notes": ["A carrier's mass is the harmonic mean over directions.", "The distance to the next band is the least at one k-point, among the states within 0.1 eV of the edge.", "The remaining notes are on the crystal's structure and ground state.", "The gap of an oxide of Zn, Cd, In or tetravalent Sn in r²SCAN is often half the real one."], "caution": "Some of these results are doubtful; see the notes after them.", "structure": {"cell": {"a": 6.524, "b": 9.219, "c": 3.245}, "sites": [["Mg", "2a", 0, 0, 0], ["Cd", "2b", 0.5, 0, 0], ["Cd", "4f", 0.25, 0.25, 0.5], ["O", "4h", 0.2318, 0, 0.5], ["O", "4i", 0, 0.237, 0]], "relaxed_in": "r²SCAN", "starting_structure": "a guess, made by putting other elements into another crystal's structure, and relaxing or resizing it with learned potentials"}, "values": {"electron_mass_mₑ": 0.2, "electron_masses_by_direction_mₑ": {"along a": 0.2, "along b": 0.2, "along c": 0.2}, "electron_density_of_states_mass_mₑ": 0.19, "effective_density_of_conduction_states_at_300_K_per_cm3": 2.2e+18, "conduction_bottom_at": "Γ", "distance_to_the_next_conduction_band_eV": 4.22, "hole_mass_mₑ": 0.86, "hole_masses_by_direction_mₑ": {"along b": 0.51, "along c": 1.3, "along a": 1.4}, "hole_density_of_states_mass_mₑ": 2.4, "effective_density_of_valence_states_at_300_K_per_cm3": 9.4e+19, "valence_top_at": "Γ", "distance_to_the_next_valence_band_eV": 0.01}, "ground_state": {"method": "r²SCAN", "program": "dft", "energy_above_hull_meV_per_atom": 61, "magnetic_order": "none"}, "notes_on_the_results": {"notes": ["The gap of these bands, 0.51 eV, is well under HSE06's with spin–orbit coupling, 1.32, so a light band's mass is probably too light.", "The remaining notes are on the crystal's structure and ground state.", "Learned potentials relaxed some other structures of this formula and put them higher, and DFT didn't calculate them, so one may still be lower."], "on_the_method": {"known_error": "These bands' gap is far from HSE06's, which our tests don't cover, and a light band's mass can then be off by a factor of two or more."}}, "run_times": {"this_property": ["r²SCAN single point with band energies, 2 runs (8 atoms, 240 k-points): 11 s (bands at 100 k-points) and 15 s (bands at 253 k-points) on 4 vCPUs (AMD EPYC).", "r²SCAN single point with band energies, 3 runs (8 atoms, 240 k-points): from 4 s (bands at 320 k-points) to 8 s (bands at 291 k-points) on 16 vCPUs (AMD EPYC), summing to 17 s.", "BoltzTraP2, band interpolation and Boltzmann transport (8 atoms, 3 bands, 612 irreducible k-points): 7 s on 4 vCPUs (AMD EPYC).", "Together these used 6.7 vCPU-minutes."]}}